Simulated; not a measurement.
{"series": "Competing phases: perovskite CaTiO₃ with 1 M for Ca and 1 Sc for Ti in 8 formula units, with its cations in a quasi-random order, stress-free", "what_changes": "M", "about": "These values are gathered from the members' own records, and the series may have further members that aren't given here. A pair of members is compared in the methods that have both. The methods disagree on it if two put it in opposite orders, each by more than any stated margin, and it's otherwise too close to tell if one is within that margin. Signs are counted likewise. A percentage is null where the mean size is within the margin. Agreement between methods doesn't show that they're right.", "quantities": [{"quantity": "its energy over the compounds into which it could split, in meV per formula unit", "methods_and_checks": ["DFT in VASP at 0 K, in small ordered cells, from structures that the learned potential PET-MAD proposed. Each functional has its own relaxations, but for HSE06, which is on the r²SCAN+rVV10 structures. For such cells it has no check against measurements. A doped cell is one arrangement in one shape of cell, either of which can decide the sign of a change."], "members": [{"member": "Bi", "note": "The perovskite BiScO₃ cell ends in another form in the LDA than in r²SCAN+rVV10 and PBEsol, so their values are for different structures, in which some distances differ by about 0.6 Å or more, even at one volume.", "r²SCAN+rVV10": 54.4, "PBEsol": 49.2, "LDA": 54.9, "HSE06": 52.5}, {"member": "La", "r²SCAN+rVV10": 30.5, "PBEsol": 23.7, "LDA": 30.4, "HSE06": 21.1}], "agreement": {"margin": 1.5, "all methods": {"on_each_member's_sign": {"agree": 2, "disagree": 0}, "on_each_pair's_order": {"agree": 1, "disagree": 0}}, "PBEsol against r²SCAN+rVV10": {"on_each_member's_sign": {"agree": 2, "disagree": 0}, "on_each_pair's_order": {"agree": 1, "disagree": 0}, "mean_difference": -6.0, "mean_absolute_difference_as_percent_of_the_mean_size": 14.1, "mean_absolute_difference_in_changes_between_members_as_percent_of_their_mean_size": 6.7}, "LDA against r²SCAN+rVV10": {"on_each_member's_sign": {"agree": 2, "disagree": 0}, "on_each_pair's_order": {"agree": 1, "disagree": 0}, "mean_difference": 0.2, "mean_absolute_difference_as_percent_of_the_mean_size": 0.7, "mean_absolute_difference_in_changes_between_members_as_percent_of_their_mean_size": 2.5}, "HSE06 against r²SCAN+rVV10": {"on_each_member's_sign": {"agree": 2, "disagree": 0}, "on_each_pair's_order": {"agree": 1, "disagree": 0}, "mean_difference": -5.65, "mean_absolute_difference_as_percent_of_the_mean_size": 13.3, "mean_absolute_difference_in_changes_between_members_as_percent_of_their_mean_size": 31.4}}}]}